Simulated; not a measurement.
{"series": "Reactions of HfCl4 in the gas: insertion at Hf–Cl", "what_changes": "the other molecule", "about": "These values are gathered from the members' own records, and the series may have further members that aren't given here. A pair of members is compared in the methods that have both. The methods disagree on it if two put it in opposite orders, each by more than any stated margin, and it's otherwise too close to tell if one is within that margin. Signs are counted likewise. A percentage is null where the mean size is within the margin. Agreement between methods doesn't show that they're right.", "quantities": [{"quantity": "the reaction's enthalpy at 298 K, in kJ/mol", "methods_and_checks": ["Single points in def2-TZVPD in PySCF, on ωB97X-D3(BJ) structures (or in a few cases ωB97X-V's) that the learned potential OrbMol-v2 proposed, with harmonic thermal terms. Each is one reaction of free molecules in the gas, which was listed by rule, and the pair may react faster in another way. Against measurements on small molecules, ωB97M-V missed three of our five marks. Its reaction enthalpies are off by 7 kJ/mol on average (8%) in 27 cases with no transition metal, which passed, and by 20 (24%) in 14 with one, which missed. Its 16 rates of abstraction are off threefold on average, which passed. Its 12 other rates are off twentyfold, and their changes between like cases by 106%, which missed. The worst are its only two of transition metals: Ti(NMe2)4 with NH3 is ten million times too slow, for no known reason, and Fe(CO)4 with H2, which changes spin, 20,000 times too fast. Its 20 activation energies are off by 7 kJ/mol (42%), which missed. In that order CCSD(T), which lacks that Ti case, is off by 6%, 16%, elevenfold, eightfold and 21%. Four more cases have no calculated rate. Nearly all the rates are of silanes and germanes, and none is of Mo, W, Ru, Rh or Ir, nor of an exchange between centres, a silylation, an addition to an oxo or a transfer of O."], "members": [{"member": "HfCl4 + SiCl2 → Hf(SiCl3)Cl3", "note": "Its own record has doubts.", "ωB97M-V": -31.3, "PW6B95-D3(BJ)": -42.5, "PBE0-D3(BJ)": -53.1, "r²SCAN-D4": -49.4}, {"member": "HfCl4 + SiF2 → Hf(SiClF2)Cl3", "note": "Its own record has doubts.", "ωB97M-V": -14.6, "PW6B95-D3(BJ)": -27.5, "PBE0-D3(BJ)": -37.8, "r²SCAN-D4": -39.6}, {"member": "HfCl4 + SiH2 → Hf(SiH2Cl)Cl3", "note": "Its own record has doubts.", "ωB97M-V": -120.3, "PW6B95-D3(BJ)": -134.3, "PBE0-D3(BJ)": -142.3, "r²SCAN-D4": -141.6}, {"member": "HfCl4 + SiHCl → Hf(SiHCl2)Cl3", "note": "Its own record has doubts.", "ωB97M-V": -81.1, "PW6B95-D3(BJ)": -93.1, "PBE0-D3(BJ)": -102.7, "r²SCAN-D4": -101.0}], "agreement": {"margin": 4.0, "all methods": {"on_each_member's_sign": {"agree": 4, "disagree": 0}, "on_each_pair's_order": {"agree": 6, "disagree": 0}}, "PW6B95-D3(BJ) against ωB97M-V": {"on_each_member's_sign": {"agree": 4, "disagree": 0}, "on_each_pair's_order": {"agree": 6, "disagree": 0}, "mean_difference": -12.5, "mean_absolute_difference_as_percent_of_the_mean_size": 20.3, "mean_absolute_difference_in_changes_between_members_as_percent_of_their_mean_size": 2.5}, "PBE0-D3(BJ) against ωB97M-V": {"on_each_member's_sign": {"agree": 4, "disagree": 0}, "on_each_pair's_order": {"agree": 6, "disagree": 0}, "mean_difference": -22.2, "mean_absolute_difference_as_percent_of_the_mean_size": 35.8, "mean_absolute_difference_in_changes_between_members_as_percent_of_their_mean_size": 1.4}, "r²SCAN-D4 against ωB97M-V": {"on_each_member's_sign": {"agree": 4, "disagree": 0}, "on_each_pair's_order": {"agree": 6, "disagree": 0}, "mean_difference": -21.1, "mean_absolute_difference_as_percent_of_the_mean_size": 34.1, "mean_absolute_difference_in_changes_between_members_as_percent_of_their_mean_size": 6.0}}}]}